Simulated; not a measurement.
{"formula": "RaPdF4", "space_group": "Cmc2_1", "property": "Bader charges", "method": {"name": "r²SCAN, with Bader's analysis of the density", "program": "our DFT code", "known_error": "In our tests on over 100 crystals, our DFT code's and VASP's mean charges of an element differed by 0.01 e in the median, and by about 0.3 e at most, in perchlorates, where our DFT code's match a calculation with all the electrons."}, "notes": ["A Bader charge is not an oxidation state: in a salt it's usually smaller, and in an alloy it also counts how the atoms share the space.", "Our own script averages the atoms' charges, and gives any maximum of the density on a bond between two like atoms of a non-metal or metalloid to those atoms.", "The values leave out spin–orbit coupling.", "The remaining notes are on the crystal's structure and ground state.", "Nearly all the compounds of Ra from which the hull is built are copies of like elements' compounds, so a missing competing phase is likelier than usual.", "With spin–orbit coupling a gap in r²SCAN is usually too narrow, so it needn't be nearer the real one than the gap without.", "r²SCAN can choose the wrong magnetic order, or give one to a crystal that really has none."], "caution": "The crystal's structure or ground state is in some doubt; see the notes after the results.", "structure": {"cell": {"a": 4.396, "b": 15.137, "c": 6.11}, "sites": [["Ra", "4a", 0, 0.1488, 0], ["Pd", "4a", 0, 0.4088, 0.0435], ["F", "4a", 0, 0.0862, 0.5461], ["F", "4a", 0, 0.2953, 0.2546], ["F", "4a", 0, 0.3282, 0.7562], ["F", "4a", 0, 0.4705, 0.3626]], "relaxed_in": "r²SCAN", "starting_structure": "a guess, made by putting other elements into another crystal's structure, with its cell estimated from like compounds, by learned potentials and a fit to DFT's volumes"}, "values": {"mean_charges_e": {"Ra": 1.78, "Pd": 1.27, "F": -0.76}, "mean_basin_volumes_Å3": {"Ra": 27.9, "Pd": 14.7, "F": 14.8}}, "ground_state": {"method": "r²SCAN", "program": "our DFT code", "energy_above_hull_meV_per_atom": 0, "magnetic_order": "antiferromagnetic"}, "notes_on_the_results": {"notes": ["The remaining notes are on the crystal's structure and ground state.", "The crystal's relaxation moved far from the starting structure.", "The ground state's band edges weren't searched for again with spin–orbit coupling, so its gap with that may be too wide.", "Without a U, the gap in r²SCAN of a compound with moments on an open d shell can be several times too narrow."]}, "run_times": {"this_property": ["Our DFT code, r²SCAN single point with Bader charges (24 atoms, 100 k-points, spin-polarised): 95 s on 16 vCPUs (Intel Xeon)."]}}